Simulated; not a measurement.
{"formula": "Sr3PtP2", "space_group": "Pnma", "property": "Bader charges", "method": {"name": "r²SCAN+rVV10, with Bader's analysis of the density", "program": "our DFT code", "known_error": "In our tests on over 100 crystals, our DFT code's and VASP's mean charges of an element differed by 0.01 e in the median, and by about 0.3 e at most, in perchlorates, where our DFT code's match a calculation with all the electrons."}, "notes": ["Sites are numbered by element in the order of the structure's list, and are given only where an element's atoms differ by 0.05 e or more.", "A Bader charge is not an oxidation state: in a salt it's usually smaller, and in an alloy it also counts how the atoms share the space.", "Our own script averages the atoms' charges, and gives any maximum of the density on a bond between two like atoms of a non-metal or metalloid to those atoms.", "The values leave out spin–orbit coupling."], "caution": "The crystal's structure or ground state is in some doubt; see the notes after the results.", "structure": {"cell": {"a": 11.854, "b": 4.376, "c": 12.034}, "sites": [["Sr", "4c", 0.0583, 0.25, 0.1196], ["Sr", "4c", 0.2083, 0.25, 0.8056], ["Sr", "4c", 0.3785, 0.25, 0.0505], ["Pt", "4c", 0.1203, 0.25, 0.3592], ["P", "4c", 0.3047, 0.25, 0.4848], ["P", "4c", 0.4718, 0.25, 0.813]], "relaxed_in": "r²SCAN+rVV10", "starting_structure": "a guess, made by putting other elements into a known structure and scaling its cell"}, "values": {"mean_charges_e": {"Sr": 1.36, "Pt": -1.05, "P": -1.52}, "charges_of_unlike_sites_e": {"P1": -1.76, "P2": -1.27}, "mean_basin_volumes_Å3": {"Sr": 20.4, "Pt": 27.3, "P": 33.8}}, "ground_state": {"method": "r²SCAN+rVV10", "program": "our DFT code", "energy_above_hull_meV_per_atom": 65, "magnetic_order": "none"}, "notes_on_the_results": {"notes": ["The remaining notes are on the crystal's structure and ground state.", "In r²SCAN+rVV10, a gap as narrow as this crystal's is often half the real one, or less."]}, "run_times": {"this_property": ["Our DFT code, r²SCAN+rVV10 single point with Bader charges (24 atoms, 84 k-points): 26 s on 16 vCPUs (Intel Xeon)."]}}